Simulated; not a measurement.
{"film": "amorphous Ga–Zn oxide (Ga:Zn = 2:1)", "defect": "one added F", "series": "Added F atoms in amorphous Ga–Zn oxide (Ga:Zn = 2:1), from site to site", "method": "Plane-wave PAW DFT in our DFT code, at the one k-point (¼, ¼, ¼) and at the film's own fixed lattice. r²SCAN found the structures, with the middle of a smooth cutoff at 330 eV in the searches and then at 540 eV. HSE06, DD-PBE0 and HISS are single points at those structures, at 510 eV. DD-PBE0 has 1/ε∞ = 0.313 of exact exchange, by the film's calculated ε∞, and HISS is a double range-separated hybrid. An even number of electrons was relaxed without spin, and then tested for a lower magnetic state in r²SCAN, but not in the hybrids. \"HSE06, relaxed\" is no single point, but has each structure converged again in HSE06. At each charge DFT relaxed starting structures about the site. Where a first round of those gave a form of the wanted sort, with an even number of electrons, a learned potential proposed more. The lowest form of that sort was taken, which needn't be the lowest in the cell. Where hops were searched, it then settled, step by step, into any lower minimum that it reaches with its charge kept, either over less than 0.2 eV or, if that minimum is no hop away, by a way no higher than its lowest hop. The film wasn't annealed about it. Only the ion F⁻ was searched, between the film's atoms or in the place of an O that it pushes out. The first starts lay within about 3.5 Å of the chosen O, and were followed wherever they relaxed to. A hop moves the defect by over 1.5 Å, or changes which anions are bonded to each other. It keeps its charge all the way, and in r²SCAN has a barrier back of at least 0.15 eV. Ways on which the charge leaves for a band weren't aimed at, and don't count. A move of under 2.5 Å counts only if the ion both loses a metal and gains one. Changing places with an O was hardly searched. A hop may only cross the void that it's in, and leaving that can take several times as much, so the lowest doesn't show how mobile it is. A hop's barrier is r²SCAN's highest saddle over the start, with no zero-point energy or correction for images. Where it has several, those within 0.1 eV of that one were tested too, and some lower ones, as where its prefactor is large. Its rate adds the waiting time over any of them that lengthens the wait by a quarter or more in some method. An untested one may still be the slowest. A rate is along that one way, and counts no time in any minimum but the start. A hop's end may fall further. A single hop may be undone, so these aren't the activation energies of diffusion. Climbing-image nudged elastic bands (NEBs) ran towards the likeliest neighbouring minima. A saddle was sought at each hump, and any that converged was relaxed down both sides, until saddles, or NEBs with no hump, joined the two ends, or a few rounds had run. The lowest hops found are given, with each sort of end in turn. Rates are from harmonic transition-state theory with quantum modes and no thermal expansion, times Skodje and Truhlar's tunnelling factor for a parabolic barrier. A prefactor is one saddle's rate divided by exp(−barrier/kT), so it includes the zero-point energy, which the barrier leaves out. Every method's rate has r²SCAN's prefactor, in which any other mode within 15 cm⁻¹ of zero counts as 15. The modes are the whole cell's, at the lower cutoff. Structures and charges are r²SCAN's. A way that was still unjoined after a few rounds of NEBs was dropped, unless those put it under every joined hop, in which case more were run. In, Ga and Zn count as bonded to O, F or N within 2.65, 2.35 and 2.5 Å, and to Cl within 0.35 more. Two anions are bonded within 2.1 Å, or 2.3 with Cl. A metal's count of O leaves out an added O₂. Its bond to O is broken or made if it passes that length by 0.15 Å on both sides.", "film's_making": "The film is modelled by 8 cubic, periodic and stoichiometric cells of 168 atoms, with no surface and no hydrogen of their own. A learned potential cooled each from a melt, at 10 K/ps from 1,900 to 700 K, at no pressure. r²SCAN relaxed the cells to zero pressure, though a cube keeps a shear stress of about 1 GPa, and aged them: it put a vacancy (neutral, and +2) or a proton at each O, or a hydride beside each metal atom, relaxed, undid that and relaxed again, and kept any form that was over 0.04 eV lower with no O–O or metal–metal bond. A wider search can still find lower ones. A sputtered or ALD film isn't made so, and its structure may differ.", "known_errors": "At 14 sites of seven such defects in two compositions, r²SCAN's search was repeated with about twice the starts and paths. Two, of F and Cl in an O's place, found lower starts and hadn't ended. Of the others' 14 lowest barriers, eight stayed within 0.05 eV, and six fell, by 3 to 23%, so a lower hop is often missed. Converged again in cells four times as large, in r²SCAN at the lower cutoff, 13 barriers moved by 0.06 eV (root mean square; 4% of their mean), and one of them by about 20%. Another, which moves 26 atoms, didn't converge there. At the same structures, 94 r²SCAN barriers, none of them O₂'s, differed in VASP by 0.05 eV (root mean square; 4% of their mean), and the oxide ion's by 9%. Against the RPA at the same structures, 131 barriers of F, Cl, N₂ and the oxide ion differed by 8% in r²SCAN, 4% in HSE06, 5% in DD-PBE0 and 14% in HISS (root mean squares, over their mean of 1.3 eV). These defects' prefactors weren't tested, and nor was the harmonic approximation.", "lab_check": "We know of no measured barrier or rate that is surely this defect's, so these values are unchecked.", "cell": {"atoms": "Ga48 Zn24 O96", "side_Å": 12.9, "film's_density_g/cm³": 5.08}, "site": "cell 7, site 136, an O that was chosen at random, apart from its cell's others", "charges": [{"charge": "−1", "start": {"it_is": "a fluoride ion", "its_anions": [{"atom": "F", "its_metals_(and_how_many_O_each_has)": "Ga at 1.89 Å (4 O), Ga at 2.18 Å (4 O)", "Bader_charge_e": -0.79}]}, "search": "21 relaxations at neighbouring places, 19 NEBs and 22 saddles, some of which may be the same", "hops": [{"hop": "F moves to another place", "its_move_Å": 2.95, "its_metals": {"kept": "Ga", "lost": "Ga", "gained": "Ga3"}, "saddles_on_the_way": 2, "film's_change": {"furthest_move": "F by 2.95 Å", "move_over_0.5_Å": "1 F, 1 O and 1 Ga", "bonds_broken": "1 Ga–O and 1 Zn–O", "bonds_made": "2 Zn–O"}, "saddle": {"its_unstable_mode_moves_most": "F", "its_anions": [{"atom": "F", "its_metals_(and_how_many_O_each_has)": "Ga at 1.97 Å (4 O)", "Bader_charge_e": -0.81}], "atoms_within_3.5_Å_of_the_moving_F_xyz": "F 0.00 0.00 0.00; Ga 0.49 1.17 -1.51; Ga -2.03 -0.37 -1.18; O -1.38 1.34 -1.53; Ga -1.72 -0.97 1.62; O -1.73 -1.90 0.03; O 2.17 0.43 -1.33; O -2.19 0.78 1.75; O -0.16 -1.38 2.58; Ga 2.18 -1.38 -1.49; O 2.10 -2.14 0.17; O 0.69 3.02 -1.03; O 0.78 -2.11 -2.50; O 2.56 0.09 2.34; Ga 1.12 -0.30 3.30", "imaginary_wavenumber_cm⁻¹": 107}, "end": {"it_is": "a fluoride ion", "its_anions": [{"atom": "F", "its_metals_(and_how_many_O_each_has)": "Ga at 2.01 Å (4 O), Ga at 2.21 Å (4 O), Ga at 2.22 Å (4 O), Ga at 2.27 Å (4 O)", "Bader_charge_e": -0.82}]}, "end_over_the_start_eV": {"r²SCAN": 0.66, "HSE06": 0.67, "DD-PBE0": 0.61, "HISS": 0.53, "HSE06, relaxed": 0.67}, "barrier_eV": {"r²SCAN": 1.12, "HSE06": 1.15, "DD-PBE0": 1.14, "HISS": 1.1, "HSE06, relaxed": 1.14}, "barrier's_range_across_methods": {"eV": 0.04, "percent_of_their_mean": 4}, "repeats": [{"method": "Exact exchange with RPA correlation in our DFT code, on r²SCAN's orbitals, with a screening cutoff of 200 eV and at the same k-point and structures. The program warns of so coarse a mesh, but in one InGaZnO₄ cell a 2×2×2 one moved a level and two barriers of vacancies or H by under 0.01 eV (about 1% of a barrier).", "barrier_eV": 1.19}], "zero-point_change_eV": 0.01, "rates": {"100 °C": {"prefactor_THz": 0.93, "log10_of_the_rate_per_second": {"r²SCAN": -3.1, "HSE06": -3.5, "DD-PBE0": -3.4, "HISS": -2.9, "HSE06, relaxed": -3.5}, "range_in_decades": 0.6}, "250 °C": {"prefactor_THz": 0.98, "log10_of_the_rate_per_second": {"r²SCAN": 1.2, "HSE06": 0.9, "DD-PBE0": 1.0, "HISS": 1.4, "HSE06, relaxed": 1.0}, "range_in_decades": 0.4}, "400 °C": {"prefactor_THz": 1.0, "log10_of_the_rate_per_second": {"r²SCAN": 3.6, "HSE06": 3.4, "DD-PBE0": 3.5, "HISS": 3.7, "HSE06, relaxed": 3.4}, "range_in_decades": 0.3}}}, {"hop": "F moves to another place", "its_move_Å": 4.18, "its_metals": {"kept": "none", "lost": "Ga2", "gained": "Ga2Zn"}, "saddles_on_the_way": 2, "film's_change": {"furthest_move": "F by 4.18 Å", "move_over_0.5_Å": "1 F, 1 O and 1 Zn", "bonds_broken": "1 Ga–O and 1 Zn–O", "bonds_made": "1 Zn–O"}, "saddle": {"its_unstable_mode_moves_most": "F", "its_anions": [{"atom": "F", "its_metals_(and_how_many_O_each_has)": "Zn at 1.92 Å (3 O), Zn at 1.99 Å (5 O)", "Bader_charge_e": -0.79}], "atoms_within_3.5_Å_of_the_moving_F_xyz": "F 0.00 0.00 0.00; Zn -0.06 1.22 -1.49; Zn -1.82 -0.74 0.31; O -0.12 -1.85 1.63; O 1.63 0.94 1.62; O -2.17 0.86 -1.03; Ga 0.83 -0.56 2.46; O 1.66 -2.20 -1.08; O 0.69 2.83 -0.76; O -1.52 -2.46 -0.95; O -0.14 0.16 -3.05; Zn -2.19 2.14 0.59; Ga 1.12 2.77 1.07; O 2.83 0.54 -1.38; Ga 3.06 0.93 0.43; O -2.54 0.75 1.94; Ga 0.12 -3.00 -1.46", "imaginary_wavenumber_cm⁻¹": 35}, "end": {"it_is": "a fluoride ion", "its_anions": [{"atom": "F", "its_metals_(and_how_many_O_each_has)": "Ga at 1.93 Å (4 O), Ga at 2.07 Å (4 O), Zn at 2.27 Å (4 O)", "Bader_charge_e": -0.81}]}, "end_over_the_start_eV": {"r²SCAN": 0.56, "HSE06": 0.56, "DD-PBE0": 0.48, "HISS": 0.35, "HSE06, relaxed": 0.56}, "barrier_eV": {"r²SCAN": 1.22, "HSE06": 1.28, "DD-PBE0": 1.28, "HISS": 1.3, "HSE06, relaxed": 1.28}, "barrier's_range_across_methods": {"eV": 0.08, "percent_of_their_mean": 6}, "zero-point_change_eV": -0.01, "rates": {"100 °C": {"prefactor_THz": 2.7, "log10_of_the_rate_per_second": {"r²SCAN": -4.1, "HSE06": -4.8, "DD-PBE0": -4.8, "HISS": -5.2, "HSE06, relaxed": -4.9}, "range_in_decades": 1.1}, "250 °C": {"prefactor_THz": 2.7, "log10_of_the_rate_per_second": {"r²SCAN": 0.6, "HSE06": 0.1, "DD-PBE0": 0.1, "HISS": -0.1, "HSE06, relaxed": 0.1}, "range_in_decades": 0.8}, "400 °C": {"prefactor_THz": 2.7, "log10_of_the_rate_per_second": {"r²SCAN": 3.3, "HSE06": 2.9, "DD-PBE0": 2.9, "HISS": 2.7, "HSE06, relaxed": 2.9}, "range_in_decades": 0.6}}}], "barriers_of_the_other_hops_that_were_found,_in_r²SCAN_at_the_lower_cutoff_eV": [1.23, 1.49, 1.54, 2.32]}], "note_on_the_runs": "A run of rough relaxations has up to four, with the time of all and the steps of the longest.", "run_times": ["rough r²SCAN relaxations of a search, in our DFT code, 6 runs (169 atoms): 143 to 730 s each on 4 vCPUs (AMD EPYC, AMD EPYC 9755).", "rough r²SCAN bands, with their saddles and descents, in our DFT code, 19 runs (169 atoms): 209 to 4,174 s each on 4 vCPUs (AMD EPYC, AMD EPYC 9755, Intel Xeon).", "r²SCAN saddle search and single point, in our DFT code, 2 runs (169 atoms): 297 to 299 s each on 8 vCPUs (AMD EPYC, Intel Xeon).", "single points in HSE06, DD-PBE0, HISS, with the search for lower states, in our DFT code, 4 runs (169 atoms): 38 to 40 s each on one H100.", "HSE06 saddle search and single point, in our DFT code, 2 runs (169 atoms): 28 to 74 s each on one H100.", "r²SCAN relaxation and single point, in our DFT code, 2 runs (169 atoms): 227 to 248 s each on 8 vCPUs (AMD EPYC, Intel Xeon).", "HSE06 relaxation and single point, in our DFT code, 2 runs (169 atoms): 22 s each on one H100.", "the whole cell's rough r²SCAN force constants, by finite differences, in our DFT code, 3 runs (169 atoms): 199 to 200 s each on one H100.", "single point with r²SCAN, then the RPA, in our DFT code, 2 runs (169 atoms): 93 to 94 s each on one H100."]}